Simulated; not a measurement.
{"series": "Adsorption of the compounds MCl4 on bare bixbyite Y₂O₃(111), beyond DFT", "what_changes": "the central atom M", "about": "These values are gathered from the members' own records, and the series may have further members that aren't given here. A pair of members is compared in the methods that have both. The methods disagree on it if two put it in opposite orders, each by more than any stated margin, and it's otherwise too close to tell if one is within that margin. Signs are counted likewise. A percentage is null where the mean size is within the margin. Agreement between methods doesn't show that they're right.", "quantities": [{"quantity": "adsorption energy, in eV", "methods_and_checks": ["Plane-wave PAW DFT, with one adsorbate in a periodic slab's cell. A learned potential proposed the poses, r²SCAN+rVV10 relaxed the best, and the other functionals took its lowest structure, which they relaxed again on metals and left as it was elsewhere, so another form may be lower in them. Each value is for the lowest structure found in which the adsorbate stays whole, counted from the clean slab and the free adsorbate, and is negative for binding. A member that reacted in every start, or in effect in its lowest structure, is missing. Reactions weren't searched for and no barrier was calculated, so a member with no remark on a lower product may be only metastable too. Members can also differ in their cell, as each one's coverage shows, and unlike surfaces in their slab's thickness and in how fully they're ended. The methods beyond DFT are single points on r²SCAN+rVV10's structures. The RPA takes the whole slab and PBEsol's orbitals, and rSE adds renormalised single excitations. A CCSD(T)-corrected value is RPA+rSE's on the slab, or failing that r²SCAN+rVV10's, plus CCSD(T)'s difference from it on a capped cluster."], "members": [{"member": "SiCl4", "note": "0.5 per nm²; Cl bonded to the surface's Y at 3.07 Å; the search also met a lower product of a reaction, at -4.10 eV in r²SCAN+rVV10; in r²SCAN+rVV10 its class is unchecked against measurements; in RPA+rSE its class is unchecked against measurements", "RPA+rSE": -0.81, "RPA": -0.59, "r²SCAN+rVV10": -0.77, "rev-vdW-DF2": -0.64, "RPBE-D3": -0.56, "HSE06-D3": -0.96, "ωB97M-V": -0.81}, {"member": "TiCl4", "note": "0.5 per nm²; Ti bonded to the surface's O at 1.73 Å; the search also met a lower product of a reaction, at -3.84 eV in r²SCAN+rVV10; in r²SCAN+rVV10 its class is unchecked against measurements; in RPA+rSE its class is unchecked against measurements", "RPA+rSE": -3.6, "RPA": -3.46, "r²SCAN+rVV10": -3.7, "rev-vdW-DF2": -3.26, "RPBE-D3": -3.16, "HSE06-D3": -4.02, "ωB97M-V": -3.87}, {"member": "HfCl4", "note": "0.5 per nm²; Hf bonded to the surface's O at 1.88 Å; the search also met a lower product of a reaction, at -5.44 eV in r²SCAN+rVV10; in r²SCAN+rVV10 its class is unchecked against measurements; in RPA+rSE its class is unchecked against measurements", "RPA+rSE": -3.79, "RPA": -3.61, "r²SCAN+rVV10": -3.87, "rev-vdW-DF2": -3.41, "RPBE-D3": -3.24, "HSE06-D3": -4.14, "ωB97M-V": -4.02}], "agreement": {"margin": 0.05, "all methods": {"on_each_member's_sign": {"agree": 3, "disagree": 0}, "on_each_pair's_order": {"agree": 3, "disagree": 0}}, "RPA against RPA+rSE": {"on_each_member's_sign": {"agree": 3, "disagree": 0}, "on_each_pair's_order": {"agree": 3, "disagree": 0}, "mean_difference": 0.18, "mean_absolute_difference_as_percent_of_the_mean_size": 6.6, "mean_absolute_difference_in_changes_between_members_as_percent_of_their_mean_size": 2.7}, "r²SCAN+rVV10 against RPA+rSE": {"on_each_member's_sign": {"agree": 3, "disagree": 0}, "on_each_pair's_order": {"agree": 3, "disagree": 0}, "mean_difference": -0.0467, "mean_absolute_difference_as_percent_of_the_mean_size": 2.7, "mean_absolute_difference_in_changes_between_members_as_percent_of_their_mean_size": 4.7}, "rev-vdW-DF2 against RPA+rSE": {"on_each_member's_sign": {"agree": 3, "disagree": 0}, "on_each_pair's_order": {"agree": 3, "disagree": 0}, "mean_difference": 0.297, "mean_absolute_difference_as_percent_of_the_mean_size": 10.9, "mean_absolute_difference_in_changes_between_members_as_percent_of_their_mean_size": 7.0}, "RPBE-D3 against RPA+rSE": {"on_each_member's_sign": {"agree": 3, "disagree": 0}, "on_each_pair's_order": {"agree": 3, "disagree": 0}, "mean_difference": 0.413, "mean_absolute_difference_as_percent_of_the_mean_size": 15.1, "mean_absolute_difference_in_changes_between_members_as_percent_of_their_mean_size": 10.1}, "HSE06-D3 against RPA+rSE": {"on_each_member's_sign": {"agree": 3, "disagree": 0}, "on_each_pair's_order": {"agree": 3, "disagree": 0}, "mean_difference": -0.307, "mean_absolute_difference_as_percent_of_the_mean_size": 11.2, "mean_absolute_difference_in_changes_between_members_as_percent_of_their_mean_size": 9.1}, "ωB97M-V against RPA+rSE": {"on_each_member's_sign": {"agree": 3, "disagree": 0}, "on_each_pair's_order": {"agree": 3, "disagree": 0}, "mean_difference": -0.167, "mean_absolute_difference_as_percent_of_the_mean_size": 6.1, "mean_absolute_difference_in_changes_between_members_as_percent_of_their_mean_size": 9.1}}}]}